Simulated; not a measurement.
{"formula": "CaAlCmO4", "space_group": "I4mm", "property": "effective masses", "method": {"name": "r²SCAN without spin–orbit coupling or phonons, as the bare bands' conductivity masses, averaged over each edge's carriers at 300 K", "program": "The DFT code and BoltzTraP2 26.3.1", "known_error": "We have no test on magnets or on f bands, whose masses depend strongly on the functional."}, "notes": ["A carrier's mass is the harmonic mean over directions.", "The distance to the next band is the least at one k-point, among the states within 0.1 eV of the edge.", "The masses are averaged over magnetic domains.", "The moments are held in their order, which a real crystal may have lost at 300 K. Another order, even of nearly the same energy, can halve or double a heavy mass.", "In reality an actinide's 5f bands are much changed by spin–orbit coupling and by correlation, which are left out, so the figures for any edge that is made of them are only a rough guide.", "The remaining notes are on the crystal's structure and ground state.", "Nearly all the compounds of Cm from which the hull is built are copies of like elements' compounds, so a missing competing phase is likelier than usual.", "The gap in r²SCAN is typically 20 to 30% too narrow, by our tests.", "With spin–orbit coupling a gap in r²SCAN is usually too narrow, so it needn't be nearer the real one than the gap without.", "r²SCAN can choose the wrong magnetic order, or give one to a crystal that really has none."], "values": {"electron_mass_mₑ": 0.88, "electron_masses_by_direction_mₑ": {"in the ab plane": 0.8, "along c": 1.1}, "electron_density_of_states_mass_mₑ": 0.85, "effective_density_of_conduction_states_at_300_K_per_cm3": 2e+19, "distance_to_the_next_conduction_band_of_its_spin_eV": 0.71, "hole_mass_mₑ": 2.4, "hole_masses_by_direction_mₑ": {"in the ab plane": 2.1, "along c": 3.4}, "hole_density_of_states_mass_mₑ": 5.3, "effective_density_of_valence_states_at_300_K_per_cm3": 3.1e+20, "distance_to_the_next_valence_band_of_its_spin_eV": 0.04}, "structure": {"cell": {"a": 3.673, "c": 12.073}, "sites": [["Ca", "2a", 0, 0, 0], ["Al", "2a", 0, 0, 0.3659], ["Cm", "2a", 0, 0, 0.715], ["O", "2a", 0, 0, 0.1898], ["O", "2a", 0, 0, 0.5235], ["O", "4b", 0, 0.5, 0.3548]], "relaxed_in": "r²SCAN", "starting_structure": "a guess, made by putting other elements into another crystal's structure, with its cell estimated from like compounds, by learned potentials and a fit to DFT's volumes"}, "ground_state": {"method": "r²SCAN", "program": "dft", "energy_above_hull_meV_per_atom": 0, "magnetic_order": "antiferromagnetic"}, "notes_on_the_results": {"notes": ["The magnetic cell is twice as large as the crystal's primitive cell. That folds the bands, so the next band can be the same one, brought from another wavevector."]}, "run_times": {"this_property": ["r²SCAN single point with band energies, 5 runs (14 atoms, 256 k-points, spin-polarised): from 23 s (bands at 69 k-points) to 76 s (bands at 320 k-points) on 16 vCPUs, summing to 3.3 min.", "BoltzTraP2, band interpolation and Boltzmann transport (14 atoms, 8 bands, 574 irreducible k-points): 8 s on 4 vCPUs (Intel Xeon).", "Together these used 54 vCPU-minutes."]}}